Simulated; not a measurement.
{"material": "Fd-3m ZrMo₂(111) on R-3m Sr₃P₂O₈(0001)", "family": "metals on semiconductors and insulators", "design": {"substrate": "Sr3P2O8", "film": "ZrMo2", "fit": 1}, "method": "One abrupt interface between two stoichiometric slabs in vacuum, at 0 K, with the film strained to the substrate. Indices are on the axes of each space group's standard setting. Each crystal was relaxed beforehand in r²SCAN+rVV10 in VASP. The learned potential PET-MAD ranked its faces and endings, and with D3 chose the arrangement, and but for magnetic metals and some other magnets set the film's thinning and inner displacements and each slab's far face, which DFT holds as they are. r²SCAN+rVV10 in our DFT code (PAW, 480 eV, dipole correction) relaxed up to 6 Å on each side of the interface, and the same atoms of each slab alone, for up to three pairs of endings. The values are those of the pair with the highest work of separation less the cost of its two cuts, which is the potential's less what the bare slabs gain in DFT. Band edges are those of the unstrained bulk crystals in HSE06, plus any spin–orbit shift from r²SCAN in VASP, lined up by the atoms' potentials in each slab's middle, and followed to the interface along any field there.", "check_against_measurements": {"summary": "The barriers were compared with published measurements on 249 pairs, whatever face was measured and with a pair's two barriers related by its measured gap, and were 0.45 eV off for electrons and 0.53 for holes (root mean square), with the largest misses on wide gaps. Their differences between two substrates under one metal beat predicting none, though for electrons only narrowly without the gaps of over 5 eV, but those between two metals on one substrate didn't: they were 0.44 eV off against 0.38, though 70% of those measured at 0.2 eV or more had the right sign. The works were compared with those of 62 pairs, mostly from liquid drops on ceramics or glass and then raised by 28% (the median by which the solid metals' calculated surface energies exceed their liquids' measured surface tensions), and were 0.76 J/m² too high on average, most of all on nitrides, SiC and diamond, and their differences were worse than predicting none (1.04 against 0.54 J/m²). The dipole is unchecked. Where two metals' barriers were calculated to differ by 0.65 eV or more, the measured difference was typically a third of that, so a ranking of metals is the calculation's, and may not hold in real contacts. The 25 electron barriers that were calculated at 0.6 eV or less, with 1.5 eV or more for holes, were 0.5 eV too low on average. About a fifth of the library was added after this comparison: most of its magnets, ordered alloys and semimetals, every crystal of over 24 atoms, and those with Pr, Nd or a noble gas. Eleven electron barriers with those metals, seven of them Cr's, were then 0.77 eV off, or 0.43 without Cr on BN, which was 2.2 eV too low. Three more were stopped unfinished.", "properties": {"electron barrier": {"bar": "missed, with an error in a change of substrate of 0.63 eV, against a bar of 0.40 and 1.31 for predicting no change", "least_change_taken_as_resolved": "0.65 eV"}, "hole barrier": {"bar": "missed, with an error in a change of substrate of 0.80 eV, against a bar of 0.40 and 1.71 for predicting no change", "least_change_taken_as_resolved": "0.8 eV"}}, "failed": {"a barrier's change between two metals on one substrate": "an error of 0.44 eV, against a bar of 0.40 and 0.38 for predicting no change", "work of separation": "an error in a change of 1.04 J/m², against a bar of 0.45 and 0.54 for predicting no change"}}, "known_limit": "Against measurements of liquid metals on crystals with a gap, this method's works of separation did worse than predicting no change. They are those of ideal, clean faces, and can be many times the measured ones, above all on diamond, SiC and nitrides. Our DFT code often warns that a k-mesh, which is shifted off Γ, lacks the crystal's symmetry. For 107 bulk crystals with that warning, the HSE06 gaps were within 0.1 eV of VASP's. Its effect on the slabs is untested.", "warnings": ["Nothing tests how far the two crystals would react in time, or whether this interface could be grown. Other faces, endings or oxygen contents can give very different values."], "caution": "Some of these results are doubtful; see the notes after them.", "substrate": {"formula": "Sr3P2O8", "space_group": "R-3m", "lattice_lengths_A": [5.363, 5.363, 19.742], "face": "(0001)", "cells_in_the_ending": 1, "outer_planes_before_relaxing": "Sr, O₃ at 0.5 Å, P at 1.1 Å, SrO₂ at 2.5 Å", "on_the_relaxed_bare_face": "each element's outermost atom lies at a depth of 0.0 Å for Sr, 0.4 Å for O and 0.9 Å for P", "hse06_gap_eV": 7.53, "r2scan_rvv10_gap_without_spin_orbit_coupling_eV": 6.48, "spin_orbit_coupling_included": true, "bare_ionisation_energy_eV": 5.42, "bare_electron_affinity_eV": -2.12}, "film": {"formula": "ZrMo2", "space_group": "Fd-3m", "lattice_lengths_A": [7.587, 7.587, 7.587], "face": "(111)", "cells_in_the_ending": 1, "outer_planes_before_relaxing": "Mo₃, Zr at 1.6 Å, Mo at 2.2 Å, Zr at 2.7 Å", "on_the_relaxed_bare_face": "each element's outermost atom lies at a depth of 0.0 Å for Mo and 1.5 Å for Zr", "note": "The lattice lengths are the unstrained crystal's, and the bare levels the strained film's.", "bare_work_function_eV": 4.73}, "fit": "1 cell of ZrMo₂(111) on 1 of Sr₃P₂O₈(0001), with [01-1] along [1-210], in 24.9 Å² and 57 atoms; the film is strained by +0.0% and +0.0% in the plane and −0.2% along its normal", "values": {"electron_barrier_eV": 2.4, "hole_barrier_eV": 5.13, "work_of_separation_J_per_m2": 1.47, "shortest_distance_across_A": 2.35, "interface_dipole_eV": 4.44}, "standard_errors": {}, "definitions": {"electron_barrier_eV": "The substrate's conduction edge less the Fermi level.", "hole_barrier_eV": "The Fermi level less the substrate's valence edge.", "work_of_separation_J_per_m2": "The energy to part the interface into two relaxed slabs, with the film still strained.", "shortest_distance_across_A": "The shortest distance between an atom of the substrate and one of the film.", "interface_dipole_eV": "How far joining raises the film's levels against the substrate's, from where a common vacuum level puts them."}, "search": ["the learned potential PET-MAD, with D3's dispersion, relaxed 48 placings of 3 pairs of endings, and has a work of separation of 1.64 J/m² for this one", "Sr₃P₂O₈ ends, before relaxing and in one cell of its face, in Sr, O₃ at 0.5 Å, P at 1.1 Å, SrO₂ at 2.5 Å", "ZrMo₂ ends, before relaxing and in one cell of its face, in Mo₃, Zr at 1.6 Å, Mo at 2.2 Å, Zr at 2.7 Å"], "other_endings": ["in the same DFT with ZrMo₂ ending in Zr, Mo₃ at 1.6 Å, which ranks 0.09 J/m² behind: electron barrier 2.52 eV, hole barrier 5.02 eV, dipole +2.57 eV and work of separation 1.53 J/m², with a bare work function of 2.97 eV for ZrMo₂ and Zr–O nearest across (its joined cell's furthest atom, of Zr, moved 0.10 Å; less sure, for a field in a slab)", "in the same DFT with ZrMo₂ ending in Zr, Mo at 0.5 Å, Zr at 1.1 Å, Mo₃ at 2.7 Å, which ranks 0.39 J/m² behind: electron barrier 2.37 eV, hole barrier 5.16 eV, dipole +3.21 eV and work of separation 1.15 J/m², with a bare work function of 3.47 eV for ZrMo₂ and Zr–O nearest across (its joined cell's furthest atom, of Zr, moved 0.18 Å; less sure, for a field in a slab)"], "bonding": "shortest distance across 2.35 Å (Mo–O, the film's atom first); contacts within 1.17 times their covalent radii and 0.7 Å of both atoms' shortest: Mo–O 12.0 per nm² at 2.35–2.45 Å, Zr–Sr 4.0 per nm² at 3.59 Å", "structure": {"cell_A": [[5.363, 0.0, 0.0], [-2.682, 4.645, 0.0], [0.0, 0.0, 44.8]], "symbols": "Sr O O O P O Sr O P O O O Sr Sr O O O P O Sr O P O O O Sr Sr O O O P O Sr O P O O O Sr Zr Mo Zr Mo Mo Mo Zr Mo Zr Mo Mo Mo Zr Mo Zr Mo Mo Mo", "substrate_atoms": 39, "positions_from_the_learned_potential_A": [[-2.68, 4.64, 6.8], [3.94, 2.27, 7.17], [1.43, 2.28, 7.17], [2.67, 0.1, 7.16], [2.68, 1.55, 7.7], [2.68, 4.64, 9.1], [0.0, 3.1, 9.11], [2.68, 1.54, 9.24], [2.68, 4.64, 10.64], [1.42, 3.92, 11.15], [-1.42, 3.91, 11.15], [0.0, 1.46, 11.14], [2.68, 1.55, 11.67], [-0.0, 3.1, 13.22], [1.26, 0.73, 13.76], [4.11, 0.73, 13.76], [2.68, 3.19, 13.76], [2.68, 4.64, 14.29], [0.0, 3.1, 15.66], [2.68, 1.55, 15.74], [2.68, 4.64, 15.82], [0.0, 3.1, 17.19], [-1.26, 2.37, 17.71], [1.26, 2.37, 17.71], [-0.0, 4.55, 17.71], [-2.68, 4.64, 18.25], [2.68, 1.55, 19.8], [1.26, 3.84, 20.34], [-1.27, 3.81, 20.41], [0.01, 1.63, 20.38], [0.01, 3.09, 20.87], [2.76, 1.55, 22.38], [2.62, 4.64, 22.37], [0.08, 3.09, 22.4], [2.68, 1.54, 23.9], [1.4, 0.81, 24.4], [3.92, 0.82, 24.49], [2.66, 2.99, 24.45], [-0.02, 3.09, 24.75], [-0.02, 3.1, 38.0], [2.66, 4.64, 37.53], [2.66, 1.55, 37.06], [-0.02, 1.55, 35.46], [-1.36, 3.87, 35.46], [1.32, 3.87, 35.46], [2.66, 1.55, 33.83], [-0.02, 3.1, 33.3], [5.34, 0.0, 32.75], [-0.02, 4.64, 31.11], [1.32, 2.32, 31.11], [4.0, 2.32, 31.1], [2.66, 4.64, 29.52], [2.66, 1.55, 28.9], [-0.02, 3.09, 28.39], [2.66, 3.16, 26.82], [4.06, 0.74, 26.8], [1.26, 0.74, 26.84]], "relaxed_positions_A": [[-2.68, 4.64, 6.8], [3.94, 2.27, 7.17], [1.43, 2.28, 7.17], [2.67, 0.1, 7.16], [2.68, 1.55, 7.7], [2.68, 4.64, 9.1], [0.0, 3.1, 9.11], [2.68, 1.54, 9.24], [2.68, 4.64, 10.64], [1.42, 3.92, 11.15], [-1.42, 3.91, 11.15], [0.0, 1.46, 11.14], [2.68, 1.55, 11.67], [0.0, 3.1, 13.22], [1.26, 0.73, 13.76], [4.11, 0.73, 13.76], [2.68, 3.19, 13.76], [2.68, 4.64, 14.29], [0.0, 3.1, 15.66], [2.68, 1.55, 15.74], [2.68, 4.64, 15.82], [0.0, 3.1, 17.19], [-1.26, 2.37, 17.71], [1.26, 2.37, 17.71], [0.0, 4.55, 17.71], [-2.68, 4.64, 18.25], [2.68, 1.55, 19.8], [1.26, 3.83, 20.31], [-1.27, 3.83, 20.36], [-0.0, 1.64, 20.32], [0.01, 3.09, 20.84], [2.73, 1.52, 22.3], [2.63, 4.66, 22.36], [0.06, 3.07, 22.36], [2.67, 1.55, 23.83], [1.41, 0.82, 24.35], [3.92, 0.83, 24.41], [2.67, 3.0, 24.36], [-0.02, 3.1, 24.73], [-0.02, 3.1, 38.01], [2.67, 4.64, 37.54], [2.67, 1.55, 37.07], [-0.01, 1.56, 35.47], [-1.35, 3.87, 35.47], [1.33, 3.87, 35.47], [2.66, 1.55, 33.84], [-0.02, 3.1, 33.31], [5.35, 0.0, 32.76], [-0.01, 4.64, 31.1], [1.32, 2.33, 31.11], [4.01, 2.32, 31.1], [2.67, 4.64, 29.49], [2.66, 1.55, 28.89], [-0.02, 3.1, 28.32], [2.64, 3.14, 26.79], [4.08, 0.73, 26.75], [1.27, 0.78, 26.79]], "largest_force_eV_per_A": 0.048}, "notes_on_the_results": {"warnings": ["The slab of Sr₃P₂O₈ carries a field, by which its levels are put 0.29 eV lower at the interface than in its middle. The values are less sure for that."]}, "run_times": ["structure search with the learned potential PET-MAD and D3 (57 atoms): 289 s on 16 vCPUs (AMD EPYC).", "r²SCAN+rVV10 potentials and edges of a bulk crystal in our DFT code (13 atoms): 6 s on 16 vCPUs (AMD EPYC).", "HSE06 band edges of a bulk crystal in our DFT code (13 atoms): 11 s on 16 vCPUs (AMD EPYC).", "r²SCAN+rVV10 relaxation of a slab in our DFT code, 3 runs (57 atoms): 658 to 1,930 s each on 16 vCPUs (Intel Xeon).", "r²SCAN+rVV10 single point of a slab in our DFT code, 3 runs (57 atoms): 317 to 1,159 s each on 16 vCPUs (AMD EPYC, Intel Xeon).", "r²SCAN+rVV10 relaxation of a slab in our DFT code, 4 runs (18 to 39 atoms): 47 to 94 s each on 16 vCPUs (Intel Xeon).", "r²SCAN+rVV10 single point of a slab in our DFT code, 4 runs (18 to 39 atoms): 36 to 108 s each on 16 vCPUs (Intel Xeon)."]}